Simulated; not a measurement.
{"property": "segregation of a dopant, solute or vacancy to a planar fault", "host": "Nb", "host_structure": "bcc", "fault": "coherent twin boundary on (1 1 2)", "guest": "Ge on a site of Nb", "series": ["Guests on sites of Nb at the coherent twin boundary on (1 1 2) in bcc Nb"], "definition": "A segregation energy is that of the cell with the guest at a site, less that with it at the reference, 8.8 Å from the fault's middle. A negative one means that the fault binds the guest. The crystal is mirrored across the boundary. As the clean fault relaxed, its two sides moved 0.5 Å sideways from the ideal structure's.", "method": "r²SCAN, with plane waves and PAW, in a fixed periodic cell of 156 sites, in which the faults lie 18 Å apart and the guest 9.3 Å from its images. The learned potential PET-MAD, which knows no charge, relaxed 15 starts, with the guest or its neighbours pushed off each site. r²SCAN relaxed every atom, from each ideal site, keeping each start's symmetry, with each grain's centre held sideways. The plane waves faded out smoothly about a cutoff of 360 eV, with Gaussian smearing of 0.2 eV, and energies are taken to zero width. It was relaxed on 4×4×1 k-points, and its energy is on 7×6×2 (generalised). The DFT code's search for lower electronic states ran on each final structure, on the coarser mesh, and included magnetic ones. PBEsol and RPBE repeated the main sites as single points on r²SCAN's structures, at 300 and 300 eV. The structures were scaled by 0.991 for PBEsol and 1.008 for RPBE, which brings the pure host to that functional's own volume. There is no spin–orbit coupling, and no vibration or temperature. Neighbours are listed out to 3.49 Å, or to 1.22 times the nearest one's distance if that is more.", "known_errors": "These segregation energies haven't been checked against measurements. Wider or longer cells, or denser k-meshes, moved the energies of ten substitutional solutes in nonmagnetic elemental metals by 0.005 eV (5%) on average, and at most by 0.02. Larger cells weren't tried in compounds. A search with three times the starts and no symmetry changed one of 13 cases drawn at random, none of them an interstitial, by over 0.01 eV. That was Ni in TiN, by 0.06, which can leave its site in several directions. A metal's expansion is an estimate, corrected by the finer mesh's stress and a guessed stiffness, and can differ by 0.05 Å from its relaxed structure's.", "doubts": ["Some of these results are doubtful; see the notes after them."], "segregation_energy_on_the_site_nearest_the_fault's_middle_eV": {"r2SCAN": -0.125, "PBEsol": -0.113, "RPBE": -0.119}, "agreement": "The methods agree on the sign. They span 0.012, or 10% of their mean size.", "sites": [{"height_ang": -0.68, "segregation_energy_eV": {"r2SCAN": -0.125, "PBEsol": -0.113, "RPBE": -0.119}, "r2SCAN": {"without_the_guest": {"neighbours_ang": "1 Nb at 2.805, 2 Nb at 2.842, 2 Nb at 2.861, 1 Nb at 2.908, 4 Nb at 3.060, 1 Nb at 3.242, 2 Nb at 3.380", "bader_charge_e": 0.01}, "neighbours_ang": "1 Nb at 2.808, 3 Nb at 2.821, 1 Nb at 2.825, 1 Nb at 2.869, 2 Nb at 3.001, 2 Nb at 3.075, 1 Nb at 3.143, 2 Nb at 3.324", "move_off_the_site_ang": 0.1, "bader_charge_e": -1.13, "segregation_on_the_coarser_mesh_eV": -0.102}}, {"height_ang": -2.06, "segregation_energy_eV": {"r2SCAN": -0.05, "PBEsol": -0.021, "RPBE": -0.055}, "r2SCAN": {"without_the_guest": {"neighbours_ang": "1 Nb at 2.805, 1 Nb at 2.829, 4 Nb at 2.844, 2 Nb at 2.861, 1 Nb at 3.287, 2 Nb at 3.299, 2 Nb at 3.380", "bader_charge_e": -0.03}, "neighbours_ang": "1 Nb at 2.775, 2 Nb at 2.808, 2 Nb at 2.824, 1 Nb at 2.854, 2 Nb at 2.898, 1 Nb at 3.046, 2 Nb at 3.229, 2 Nb at 3.411", "move_off_the_site_ang": 0.19, "bader_charge_e": -1.17, "segregation_on_the_coarser_mesh_eV": -0.045}}, {"height_ang": -3.38, "segregation_energy_eV": {"r2SCAN": 0.108}, "r2SCAN": {"without_the_guest": {"neighbours_ang": "2 Nb at 2.846, 1 Nb at 2.851, 2 Nb at 2.861, 2 Nb at 2.866, 1 Nb at 2.908, 1 Nb at 3.242, 2 Nb at 3.289, 2 Nb at 3.299, 1 Nb at 3.320", "bader_charge_e": 0.02}, "neighbours_ang": "3 Nb at 2.844, 3 Nb at 2.875, 1 Nb at 2.879, 1 Nb at 2.885, 1 Nb at 3.177, 2 Nb at 3.212, 2 Nb at 3.291, 1 Nb at 3.305", "move_off_the_site_ang": 0.05, "bader_charge_e": -1.12, "segregation_on_the_coarser_mesh_eV": 0.124}}, {"height_ang": -7.44, "segregation_energy_eV": {"r2SCAN": -0.042}, "r2SCAN": {"without_the_guest": {"neighbours_ang": "5 Nb at 2.859, 3 Nb at 2.866, 1 Nb at 3.295, 4 Nb at 3.304, 1 Nb at 3.319", "bader_charge_e": 0.0}, "neighbours_ang": "2 Nb at 2.856, 3 Nb at 2.864, 3 Nb at 2.869, 1 Nb at 3.254, 2 Nb at 3.260, 3 Nb at 3.278", "move_off_the_site_ang": 0.01, "bader_charge_e": -1.14, "segregation_on_the_coarser_mesh_eV": -0.059}}, {"height_ang": -8.78, "role": "the reference", "stands_at_eV": 0.0, "r2SCAN": {"without_the_guest": {"neighbours_ang": "8 Nb at 2.861, 6 Nb at 3.305", "bader_charge_e": 0.0}, "neighbours_ang": "2 Nb at 2.853, 4 Nb at 2.864, 2 Nb at 2.870, 2 Nb at 3.259, 4 Nb at 3.270", "move_off_the_site_ang": 0.0, "bader_charge_e": -1.13}}], "relaxation_volume_at_the_reference_from_the_cell's_pressure_r2SCAN_ang3": -3.8, "clean_fault_r2SCAN": {"energy_mJ_per_m2": 239, "expansion_along_the_normal_ang": 0.03, "volume_for_each_site_ang3": 18.06}, "perfect_crystal_r2SCAN": {"space_group": "Im-3m (229)", "unstrained_cell_to_which_the_indices_refer": {"a_ang": 3.304, "b_ang": 3.304, "c_ang": 3.304, "alpha": 90.0, "beta": 90.0, "gamma": 90.0}, "bulk_modulus_at_fixed_shape_and_sites_GPa": 174}, "structures_r2SCAN": {"about": "The atoms are those nearest the guest, in Å from it, with z along the fault's normal.", "cell_ang": [[0.0, -9.344, 0.0], [8.583, 4.672, 0.0], [0.0, 0.0, 35.13]], "at_a_height_of_-0.68_ang": ["Ge 0.000 0.000 0.000", "Nb -0.469 0.000 2.768", "Nb -2.818 0.000 0.087", "Nb 0.894 -2.338 -1.300", "Nb 0.894 2.338 -1.300", "Nb -1.041 0.000 -2.626", "Nb 2.866 0.000 0.128", "Nb -1.347 2.277 1.415", "Nb -1.347 -2.277 1.415", "Nb 1.514 -2.269 1.420", "Nb 1.514 2.269 1.420", "Nb 1.820 0.000 -2.563", "Nb -1.964 2.348 -1.294", "Nb -1.964 -2.348 -1.294", "Nb 2.442 0.000 2.901", "Nb -3.379 0.000 2.823", "Nb 3.758 -2.335 -1.263", "Nb 3.758 2.335 -1.263", "Nb -0.043 -2.342 -3.961", "Nb -0.043 2.342 -3.961", "Nb -3.868 0.000 -2.621", "Nb 0.069 4.672 0.072", "Nb 0.436 -2.303 4.130", "Nb 0.436 2.303 4.130", "Nb -4.211 2.333 1.447", "Nb -4.211 -2.333 1.447"], "at_the_reference": ["Ge 0.000 0.000 0.000", "Nb 0.947 0.000 2.691", "Nb -0.947 0.000 -2.691", "Nb 0.954 -2.341 -1.346", "Nb -0.954 2.341 1.346", "Nb 0.954 2.341 -1.346", "Nb -0.954 -2.341 1.346", "Nb 2.870 0.000 -0.001", "Nb -2.870 0.000 0.001", "Nb 1.888 0.000 -2.657", "Nb -1.888 0.000 2.657", "Nb 1.889 -2.316 1.327", "Nb -1.889 2.316 -1.327", "Nb 1.889 2.316 1.327", "Nb -1.889 -2.316 -1.327", "Nb 3.810 0.000 2.691", "Nb -3.810 0.000 -2.691", "Nb 0.001 -2.335 4.041", "Nb -0.001 -2.335 -4.041", "Nb 0.001 2.335 4.041", "Nb -0.001 2.335 -4.041", "Nb 0.000 4.672 0.000", "Nb -3.827 2.345 1.333", "Nb 3.827 -2.345 -1.333", "Nb -3.827 -2.345 1.333", "Nb 3.827 2.345 -1.333"]}, "notes_on_the_results": {"doubts": ["The two farthest sites differ by 0.042 eV, or 34% of the largest energy near the fault, so the reference is that uncertain."]}, "run_times": ["r²SCAN relaxation of the perfect crystal, in the DFT code (1 atoms): 10 s on 8 vCPUs (AMD EPYC).", "a search of a boundary's structures on the learned potential PET-MAD (26 atoms): 52 s on 16 vCPUs (AMD EPYC).", "r²SCAN relaxation of a fault, with single points of it and of the perfect crystal, in the DFT code (26 atoms): 2,596 s on 16 vCPUs (Intel Xeon).", "a search of a guest's sites and forms on the learned potential PET-MAD (156 atoms): 33 s on 16 vCPUs (Intel Xeon).", "r²SCAN runs of the wide cell without a guest, in the DFT code, 2 runs (156 atoms): 152 to 1,792 s each on 16 vCPUs (AMD EPYC, AMD EPYC 9755).", "r²SCAN relaxation and single point of a guest at one site, in the DFT code, 5 runs (156 atoms): 1,268 to 1,529 s each on 32 vCPUs (AMD EPYC, AMD EPYC 9755).", "PBEsol search for the perfect crystal's volume, in the DFT code (1 atoms): 4 s on 8 vCPUs (AMD EPYC).", "PBEsol single points on r²SCAN's structures, in the DFT code, 3 runs (156 atoms): 838 to 1,120 s each on 16 vCPUs (Intel Xeon, Intel Xeon 6975P-C).", "RPBE search for the perfect crystal's volume, in the DFT code (1 atoms): 4 s on 8 vCPUs (AMD EPYC).", "RPBE single points on r²SCAN's structures, in the DFT code, 3 runs (156 atoms): 853 to 1,719 s each on 16 vCPUs (AMD EPYC, AMD EPYC 9755, Intel Xeon Platinum 8488C)."]}